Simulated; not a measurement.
{"material": "Cc Cu₂SiSe₃(010) on P-3m1 BaMg₂As₂(0001)", "family": "junctions of semiconductors and insulators", "design": {"substrate": "BaMg2As2", "film": "Cu2SiSe3", "fit": 1}, "method": "One abrupt interface between two stoichiometric slabs in vacuum, at 0 K, with the film strained to the substrate. Indices are on the axes of each space group's standard setting. Each crystal was relaxed beforehand in r²SCAN+rVV10 in VASP. The learned potential PET-MAD ranked its faces and endings, and with D3 chose the arrangement, and but for magnetic metals and some other magnets set the film's thinning and inner displacements and each slab's far face, which DFT holds as they are. r²SCAN+rVV10 in our DFT code (PAW, 480 eV, dipole correction) relaxed up to 6 Å on each side of the interface, and the same atoms of each slab alone, for up to three pairs of endings. The values are those of the pair with the highest work of separation less the cost of its two cuts, which is the potential's less what the bare slabs gain in DFT. Band edges are those of the unstrained bulk crystals in HSE06, plus any spin–orbit shift from r²SCAN in VASP, lined up by the atoms' potentials in each slab's middle, and followed to the interface along any field there.", "check_against_measurements": {"summary": "The valence offsets were compared with published measurements on 103 pairs, whatever face was measured, and the conduction offsets on 40, many of them derived from measured gaps. They were 0.91 and 0.93 eV off (root mean square). Half of the valence offsets were within 0.38 eV, but 19 missed by over 1 eV, and the worst by 3.9 eV. Sorted afterwards, those with a face that is said to be made neutral by a partly filled plane, or with a warning of a field, did no better than predicting no change, and those with a gap of over 6 eV were about 1.2 eV off. The work and the dipole are unchecked. About a fifth of the library was added after this comparison: most of its magnets, ordered alloys and semimetals, every crystal of over 24 atoms, and those with Pr, Nd or a noble gas.", "properties": {"valence offset": {"bar": "missed, with a mean error in a change of 0.92 eV, against a bar of 0.35 and 1.76 for predicting no change", "least_change_taken_as_resolved": "0.95 eV"}, "conduction offset": {"bar": "missed, with a mean error in a change of 0.70 eV, against a bar of 0.35 and 1.42 for predicting no change", "least_change_taken_as_resolved": "0.95 eV"}}}, "known_limit": "Our DFT code often warns that a k-mesh, which is shifted off Γ, lacks the crystal's symmetry. For 107 bulk crystals with that warning, the HSE06 gaps were within 0.1 eV of VASP's. Its effect on the slabs is untested.", "warnings": ["Nothing tests how far the two crystals would react in time, or whether this interface could be grown. Other faces, endings or oxygen contents can give very different values."], "caution": "Some of these results are doubtful; see the notes after them.", "substrate": {"formula": "BaMg2As2", "space_group": "P-3m1", "lattice_lengths_A": [4.468, 4.468, 7.729], "face": "(0001)", "cells_in_the_ending": 1, "outer_planes_before_relaxing": "Mg, As at 0.8 Å, Ba at 2.9 Å", "on_the_relaxed_bare_face": "each element's outermost atom lies at a depth of 0.0 Å for Mg, 0.6 Å for As and 2.8 Å for Ba", "hse06_gap_eV": 1.57, "r2scan_rvv10_gap_without_spin_orbit_coupling_eV": 1.4, "spin_orbit_coupling_included": true, "bare_ionisation_energy_eV": 4.26, "bare_electron_affinity_eV": 2.69}, "film": {"formula": "Cu2SiSe3", "space_group": "Cc", "lattice_lengths_A": [6.653, 11.686, 6.659], "face": "(010)", "cells_in_the_ending": 1, "outer_planes_before_relaxing": "CuSiSe₂, Cu₂Se₂ at 2.0 Å", "on_the_relaxed_bare_face": "each element's outermost atom lies at a depth of 0.0 Å for Se, 1.1 Å for Si and 1.1 Å for Cu", "note": "The lattice lengths are the unstrained crystal's, and the bare levels the strained film's.", "hse06_gap_eV": 1.41, "r2scan_rvv10_gap_without_spin_orbit_coupling_eV": 0.71, "spin_orbit_coupling_included": true, "bare_ionisation_energy_eV": 5.57, "bare_electron_affinity_eV": 4.15}, "fit": "3 cells of Cu₂SiSe₃(010) on 7 of BaMg₂As₂(0001), with [101] along [1-100], in 121.0 Å² and 249 atoms; the film is strained by −0.5% and −3.5% in the plane and +1.9% along its normal", "values": {"valence_offset_eV": -0.02, "conduction_offset_eV": -0.18, "work_of_separation_J_per_m2": 0.75, "shortest_distance_across_A": 2.35, "interface_dipole_eV": 1.28, "alignment": "between types I and II, as the two valence edges are nearly level"}, "standard_errors": {}, "definitions": {"valence_offset_eV": "The film's valence edge less the substrate's.", "conduction_offset_eV": "The film's conduction edge less the substrate's.", "work_of_separation_J_per_m2": "The energy to part the interface into two relaxed slabs, with the film still strained.", "shortest_distance_across_A": "The shortest distance between an atom of the substrate and one of the film.", "interface_dipole_eV": "How far joining raises the film's levels against the substrate's, from where a common vacuum level puts them."}, "search": ["the learned potential PET-MAD, with D3's dispersion, relaxed 32 placings, and has a work of separation of 0.81 J/m² for this one", "BaMg₂As₂ ends, before relaxing and in one cell of its face, in Mg, As at 0.8 Å, Ba at 2.9 Å", "Cu₂SiSe₃ ends, before relaxing and in one cell of its face, in CuSiSe₂, Cu₂Se₂ at 2.0 Å"], "other_endings": [], "bonding": "shortest distance across 2.35 Å (Cu–As, the film's atom first); contacts within 1.17 times their covalent radii and 0.7 Å of both atoms' shortest: Cu–As 1.7 per nm² at 2.35–2.42 Å, Si–As 1.7 per nm² at 2.37–2.41 Å, Se–Mg 5.0 per nm² at 2.52–2.90 Å, Si–Mg 0.8 per nm² at 2.80 Å, Cu–Mg 5.0 per nm² at 2.81–3.16 Å", "structure": {"cell_A": [[0.0, 7.739, 0.0], [-15.638, -3.869, 0.0], [0.0, 0.0, 60.48]], "symbols": "Mg As Ba As Mg Mg As Ba As Mg Mg As Ba As Mg Mg As Ba As Mg Mg As Ba As Mg Mg As Ba As Mg Mg As Ba As Mg Mg As Ba As Mg Mg As Ba As Mg Mg As Ba As Mg Mg As Ba As Mg Mg As Ba As Mg Mg As Ba As Mg Mg As Ba As Mg Mg As Ba As Mg Mg As Ba As Mg Mg As Ba As Mg Mg As Ba As Mg Mg As Ba As Mg Mg As Ba As Mg Mg As Ba As Mg Se Se Si Cu Se Cu Cu Se Cu Si Se Se Se Se Si Cu Se Cu Cu Se Cu Si Se Se Se Se Si Cu Se Cu Cu Se Cu Si Se Se Se Se Si Cu Se Cu Cu Se Cu Si Se Se Se Se Si Cu Se Cu Cu Se Cu Si Se Se Se Se Si Cu Se Cu Cu Se Cu Si Se Se Se Se Si Cu Se Cu Cu Se Cu Si Se Se Se Se Si Cu Se Cu Cu Se Cu Si Se Se Se Se Si Cu Se Cu Cu Se Cu Si Se Se Se Se Si Cu Se Cu Cu Se Cu Si Se Se Se Se Si Cu Se Cu Cu Se Cu Si Se Se Se Se Si Cu Se Cu Cu Se Cu Si Se Se", "substrate_atoms": 105, "positions_from_the_learned_potential_A": [[-11.17, 1.29, 7.44], [-13.41, 2.58, 8.02], [-13.4, 0.0, 10.22], [-11.17, 1.29, 12.32], [-13.4, 2.58, 13.12], [-11.17, 1.29, 15.02], [-13.4, 2.58, 15.82], [-13.4, -0.0, 17.94], [-11.17, 1.29, 20.05], [-13.4, 2.58, 20.85], [-11.17, 1.29, 22.75], [-13.4, 2.58, 23.55], [-13.42, 0.04, 25.69], [-11.08, 1.32, 27.58], [-13.07, 2.73, 28.46], [-6.71, 1.29, 7.44], [-8.94, 2.58, 8.02], [-8.93, 0.0, 10.22], [-6.7, 1.29, 12.32], [-8.94, 2.58, 13.12], [-6.7, 1.29, 15.02], [-8.94, 2.58, 15.82], [-8.94, -0.0, 17.94], [-6.7, 1.29, 20.05], [-8.94, 2.58, 20.85], [-6.7, 1.29, 22.75], [-8.94, 2.58, 23.55], [-8.94, -0.02, 25.65], [-6.71, 1.27, 27.46], [-8.85, 2.4, 28.57], [-8.94, 5.16, 7.44], [-11.17, -1.29, 8.02], [-11.17, 3.87, 10.22], [-8.94, 5.16, 12.32], [-11.17, -1.29, 13.12], [-8.94, 5.16, 15.02], [-11.17, -1.29, 15.82], [-11.17, 3.87, 17.94], [-8.94, 5.16, 20.05], [-11.17, -1.29, 20.85], [-8.94, 5.16, 22.75], [-11.17, -1.29, 23.55], [-11.15, 3.92, 25.68], [-9.17, 5.2, 28.28], [-11.47, -1.04, 28.66], [-2.24, 1.29, 7.44], [-4.47, 2.58, 8.02], [-4.47, 0.0, 10.22], [-2.23, 1.29, 12.32], [-4.47, 2.58, 13.12], [-2.23, 1.29, 15.02], [-4.47, 2.58, 15.82], [-4.47, -0.0, 17.94], [-2.23, 1.29, 20.05], [-4.47, 2.58, 20.85], [-2.23, 1.29, 22.75], [-4.47, 2.58, 23.55], [-4.46, -0.06, 25.63], [-2.26, 1.25, 27.45], [-4.54, 2.4, 28.56], [-4.47, 5.16, 7.44], [-6.71, -1.29, 8.02], [-6.7, 3.87, 10.22], [-4.47, 5.16, 12.32], [-6.7, -1.29, 13.12], [-4.47, 5.16, 15.02], [-6.7, -1.29, 15.82], [-6.7, 3.87, 17.94], [-4.47, 5.16, 20.05], [-6.7, -1.29, 20.85], [-4.47, 5.16, 22.75], [-6.7, -1.29, 23.55], [-6.66, 3.88, 25.71], [-4.41, 5.11, 27.96], [-6.51, -1.09, 28.62], [-13.41, -2.58, 7.44], [-0.0, 2.58, 8.02], [-15.64, -3.86, 10.22], [-13.4, -2.58, 12.32], [0.0, 2.58, 13.12], [-13.4, -2.58, 15.02], [0.0, 2.58, 15.82], [0.0, 0.0, 17.94], [-13.4, -2.58, 20.05], [0.0, 2.58, 20.85], [-13.4, -2.58, 22.75], [0.0, 2.58, 23.55], [-15.63, -3.85, 25.62], [-13.56, -2.52, 27.67], [-0.38, 2.44, 28.82], [-0.0, 5.16, 7.44], [-2.24, 6.45, 8.02], [-2.23, 3.87, 10.22], [0.0, 5.16, 12.32], [-2.23, 6.45, 13.12], [0.0, 5.16, 15.02], [-2.23, 6.45, 15.82], [-2.23, 3.87, 17.94], [0.0, 5.16, 20.05], [-2.23, 6.45, 20.85], [0.0, 5.16, 22.75], [-2.23, 6.45, 23.55], [-2.28, 3.85, 25.68], [-15.4, 1.24, 28.53], [-2.12, 6.61, 28.61], [-10.19, 4.98, 53.04], [-10.07, 0.96, 52.88], [-10.98, -0.91, 52.11], [-10.88, 2.99, 51.94], [-12.77, -0.79, 50.78], [-9.12, 4.99, 50.9], [-14.19, -2.74, 50.74], [-7.59, -0.85, 50.57], [-11.56, -0.93, 48.74], [-11.55, 3.14, 48.73], [-10.15, 4.89, 48.71], [-10.26, 1.15, 48.64], [-7.67, -0.79, 46.78], [-12.75, -0.89, 46.69], [-14.14, -2.65, 46.69], [-8.94, 4.89, 46.66], [-10.17, 1.08, 44.83], [-11.53, 3.01, 44.8], [-11.53, -0.86, 44.65], [-10.17, 4.95, 44.63], [-14.16, -2.85, 42.79], [-8.92, 5.09, 42.76], [-7.54, -0.89, 42.76], [-12.88, -0.79, 42.67], [-10.27, 5.02, 40.82], [-10.14, 1.04, 40.74], [-11.53, -0.71, 40.73], [-11.55, 2.96, 40.7], [-12.78, -0.85, 38.87], [-8.92, 4.95, 38.85], [-14.14, -2.79, 38.69], [-7.57, -0.85, 38.67], [-11.55, -0.92, 36.84], [-11.53, 3.16, 36.81], [-10.14, 4.91, 36.8], [-10.28, 1.15, 36.72], [-7.68, -0.8, 34.89], [-12.79, -0.86, 34.84], [-14.16, -2.63, 34.74], [-9.12, 4.91, 34.57], [-10.18, 1.1, 32.96], [-11.45, 3.1, 32.92], [-11.55, -0.86, 32.83], [-10.16, 5.02, 32.41], [-13.61, -2.74, 30.02], [-8.69, 5.12, 30.6], [-7.39, -0.77, 31.01], [-12.88, -0.64, 30.87], [-4.98, 1.11, 53.04], [-4.86, 4.83, 52.88], [-5.77, 2.96, 52.11], [-5.67, -0.88, 51.94], [-7.56, 3.08, 50.78], [-3.91, 1.13, 50.9], [-8.98, 1.13, 50.74], [-2.38, 3.01, 50.57], [-6.35, 2.93, 48.74], [-6.34, -0.73, 48.73], [-4.93, 1.02, 48.71], [-5.05, 5.01, 48.64], [-2.45, 3.08, 46.78], [-7.54, 2.98, 46.69], [-8.93, 1.22, 46.69], [-3.73, 1.02, 46.66], [-4.96, 4.95, 44.83], [-6.32, -0.86, 44.8], [-6.32, 3.01, 44.65], [-4.96, 1.08, 44.63], [-8.94, 1.02, 42.79], [-3.71, 1.22, 42.76], [-2.32, 2.98, 42.76], [-7.67, 3.08, 42.67], [-5.06, 1.15, 40.82], [-4.93, 4.91, 40.74], [-6.32, 3.16, 40.73], [-6.34, -0.91, 40.7], [-7.57, 3.02, 38.87], [-3.71, 1.08, 38.85], [-8.92, 1.08, 38.69], [-2.35, 3.02, 38.67], [-6.34, 2.95, 36.84], [-6.32, -0.71, 36.81], [-4.93, 1.04, 36.8], [-5.06, 5.02, 36.72], [-2.44, 3.08, 34.9], [-7.63, 3.06, 34.86], [-8.91, 1.23, 34.8], [-3.7, 1.02, 34.79], [-4.9, 4.87, 32.86], [-6.1, -0.86, 33.05], [-6.44, 2.98, 32.83], [-4.94, 1.18, 32.83], [-8.34, 1.36, 31.54], [-3.82, 1.12, 30.81], [-2.24, 2.89, 30.87], [-7.33, 3.25, 30.63], [-15.4, 1.11, 53.04], [-15.29, -2.91, 52.88], [-0.55, 6.83, 52.11], [-0.46, 2.99, 51.94], [-2.34, 6.95, 50.78], [-14.33, 1.13, 50.9], [-3.76, 5.0, 50.74], [-12.81, 3.01, 50.57], [-1.13, 6.8, 48.74], [-1.12, 3.14, 48.73], [-15.36, 1.02, 48.71], [-15.47, -2.72, 48.64], [-12.88, 3.08, 46.78], [-2.32, 6.85, 46.69], [-3.71, 5.09, 46.69], [-14.16, 1.02, 46.66], [-15.39, -2.79, 44.83], [-1.1, 3.01, 44.8], [-1.1, 6.88, 44.65], [-15.39, 1.08, 44.63], [-3.73, 4.89, 42.79], [-14.14, 1.22, 42.76], [-12.75, 2.98, 42.76], [-2.46, 6.95, 42.67], [-15.49, 1.15, 40.82], [-15.36, -2.82, 40.74], [-1.11, 7.03, 40.73], [-1.12, 2.96, 40.7], [-2.35, 6.89, 38.87], [-14.14, 1.08, 38.85], [-3.71, 4.95, 38.69], [-12.78, 3.02, 38.67], [-1.12, 6.82, 36.84], [-1.11, 3.16, 36.81], [-15.35, 1.04, 36.8], [-15.49, -2.72, 36.72], [-12.87, 3.1, 34.87], [-2.35, 6.83, 34.85], [-3.74, 5.08, 34.74], [-14.21, 1.04, 34.67], [-15.29, -2.76, 32.85], [-1.08, 2.99, 32.94], [-1.07, 6.98, 32.86], [-15.49, 1.11, 32.68], [-3.58, 4.81, 30.21], [-14.34, 1.16, 30.69], [-12.91, 2.95, 31.0], [-2.59, 6.93, 31.06]], "relaxed_positions_A": [[-11.17, 1.29, 7.44], [-13.41, 2.58, 8.02], [-13.4, 0.0, 10.22], [-11.17, 1.29, 12.32], [-13.4, 2.58, 13.12], [-11.17, 1.29, 15.02], [-13.4, 2.58, 15.82], [-13.4, 0.0, 17.94], [-11.17, 1.29, 20.05], [-13.4, 2.58, 20.85], [-11.17, 1.29, 22.75], [-13.4, 2.58, 23.55], [-13.4, 0.04, 25.67], [-11.06, 1.31, 27.57], [-13.05, 2.72, 28.45], [-6.71, 1.29, 7.44], [-8.94, 2.58, 8.02], [-8.93, 0.0, 10.22], [-6.7, 1.29, 12.32], [-8.94, 2.58, 13.12], [-6.7, 1.29, 15.02], [-8.94, 2.58, 15.82], [-8.94, 0.0, 17.94], [-6.7, 1.29, 20.05], [-8.94, 2.58, 20.85], [-6.7, 1.29, 22.75], [-8.94, 2.58, 23.55], [-8.92, -0.02, 25.66], [-6.67, 1.26, 27.52], [-8.85, 2.36, 28.62], [-8.94, 5.16, 7.44], [-11.17, -1.29, 8.02], [-11.17, 3.87, 10.22], [-8.94, 5.16, 12.32], [-11.17, -1.29, 13.12], [-8.94, 5.16, 15.02], [-11.17, -1.29, 15.82], [-11.17, 3.87, 17.94], [-8.94, 5.16, 20.05], [-11.17, -1.29, 20.85], [-8.94, 5.16, 22.75], [-11.17, -1.29, 23.55], [-11.14, 3.92, 25.67], [-9.17, 5.19, 28.29], [-11.47, -1.04, 28.66], [-2.24, 1.29, 7.44], [-4.47, 2.58, 8.02], [-4.47, 0.0, 10.22], [-2.23, 1.29, 12.32], [-4.47, 2.58, 13.12], [-2.23, 1.29, 15.02], [-4.47, 2.58, 15.82], [-4.47, 0.0, 17.94], [-2.23, 1.29, 20.05], [-4.47, 2.58, 20.85], [-2.23, 1.29, 22.75], [-4.47, 2.58, 23.55], [-4.46, -0.06, 25.63], [-2.24, 1.25, 27.47], [-4.48, 2.41, 28.56], [-4.47, 5.16, 7.44], [-6.71, -1.29, 8.02], [-6.7, 3.87, 10.22], [-4.47, 5.16, 12.32], [-6.7, -1.29, 13.12], [-4.47, 5.16, 15.02], [-6.7, -1.29, 15.82], [-6.7, 3.87, 17.94], [-4.47, 5.16, 20.05], [-6.7, -1.29, 20.85], [-4.47, 5.16, 22.75], [-6.7, -1.29, 23.55], [-6.67, 3.87, 25.71], [-4.4, 5.1, 27.96], [-6.53, -1.12, 28.64], [-13.41, -2.58, 7.44], [-0.0, 2.58, 8.02], [-15.64, -3.86, 10.22], [-13.4, -2.58, 12.32], [0.0, 2.58, 13.12], [-13.4, -2.58, 15.02], [0.0, 2.58, 15.82], [0.0, 0.0, 17.94], [-13.4, -2.58, 20.05], [0.0, 2.58, 20.85], [-13.4, -2.58, 22.75], [0.0, 2.58, 23.55], [-15.63, -3.86, 25.61], [-13.53, -2.55, 27.61], [-0.29, 2.42, 28.79], [-0.0, 5.16, 7.44], [-2.24, 6.45, 8.02], [-2.23, 3.87, 10.22], [0.0, 5.16, 12.32], [-2.23, 6.45, 13.12], [0.0, 5.16, 15.02], [-2.23, 6.45, 15.82], [-2.23, 3.87, 17.94], [0.0, 5.16, 20.05], [-2.23, 6.45, 20.85], [0.0, 5.16, 22.75], [-2.23, 6.45, 23.55], [-2.27, 3.84, 25.66], [-15.4, 1.23, 28.5], [-2.11, 6.6, 28.58], [-10.27, 5.01, 53.07], [-10.15, 1.0, 52.92], [-11.06, -0.87, 52.15], [-10.96, 3.02, 51.98], [-12.84, -0.76, 50.81], [-9.2, 5.03, 50.93], [-14.27, -2.7, 50.77], [-7.67, -0.82, 50.6], [-11.64, -0.9, 48.77], [-11.63, 3.17, 48.76], [-10.22, 4.92, 48.75], [-10.34, 1.18, 48.67], [-7.74, -0.75, 46.81], [-12.83, -0.86, 46.73], [-14.22, -2.61, 46.72], [-9.02, 4.92, 46.69], [-10.25, 1.12, 44.86], [-11.61, 3.05, 44.84], [-11.61, -0.82, 44.68], [-10.25, 4.99, 44.66], [-14.23, -2.82, 42.82], [-9.0, 5.13, 42.8], [-7.61, -0.86, 42.79], [-12.96, -0.75, 42.71], [-10.35, 5.05, 40.86], [-10.22, 1.08, 40.77], [-11.61, -0.68, 40.77], [-11.63, 2.99, 40.74], [-12.86, -0.82, 38.9], [-9.0, 4.98, 38.88], [-14.21, -2.76, 38.73], [-7.64, -0.82, 38.7], [-11.63, -0.88, 36.87], [-11.61, 3.19, 36.84], [-10.22, 4.95, 36.84], [-10.35, 1.18, 36.75], [-7.73, -0.76, 34.9], [-12.84, -0.84, 34.84], [-14.24, -2.61, 34.77], [-9.12, 4.96, 34.63], [-10.23, 1.12, 32.96], [-11.5, 3.12, 32.93], [-11.57, -0.84, 32.85], [-10.19, 5.03, 32.47], [-13.62, -2.72, 29.95], [-8.74, 5.12, 30.63], [-7.45, -0.75, 31.01], [-12.9, -0.66, 30.88], [-5.05, 1.14, 53.07], [-4.94, 4.87, 52.92], [-5.84, 3.0, 52.15], [-5.75, -0.85, 51.98], [-7.63, 3.11, 50.81], [-3.99, 1.16, 50.93], [-9.05, 1.17, 50.77], [-2.46, 3.05, 50.6], [-6.42, 2.97, 48.77], [-6.41, -0.7, 48.76], [-5.01, 1.05, 48.75], [-5.13, 5.05, 48.67], [-2.53, 3.12, 46.81], [-7.61, 3.01, 46.73], [-9.0, 1.26, 46.72], [-3.81, 1.06, 46.69], [-5.04, 4.99, 44.86], [-6.39, -0.82, 44.84], [-6.39, 3.05, 44.68], [-5.04, 1.12, 44.66], [-9.02, 1.05, 42.82], [-3.79, 1.26, 42.8], [-2.4, 3.01, 42.79], [-7.75, 3.12, 42.71], [-5.14, 1.18, 40.86], [-5.01, 4.95, 40.77], [-6.4, 3.19, 40.77], [-6.41, -0.88, 40.74], [-7.64, 3.05, 38.9], [-3.79, 1.11, 38.88], [-9.0, 1.11, 38.73], [-2.43, 3.05, 38.7], [-6.41, 2.99, 36.87], [-6.39, -0.68, 36.84], [-5.01, 1.08, 36.84], [-5.14, 5.05, 36.75], [-2.51, 3.11, 34.91], [-7.66, 3.07, 34.86], [-8.98, 1.27, 34.83], [-3.72, 1.04, 34.87], [-4.96, 4.9, 32.88], [-6.19, -0.83, 33.03], [-6.42, 2.96, 32.85], [-4.92, 1.16, 32.85], [-8.36, 1.37, 31.58], [-3.7, 1.1, 30.91], [-2.22, 2.92, 30.9], [-7.36, 3.26, 30.69], [-15.48, 1.14, 53.07], [-15.36, -2.87, 52.92], [-0.63, 6.87, 52.15], [-0.54, 3.02, 51.98], [-2.42, 6.98, 50.81], [-14.41, 1.16, 50.93], [-3.84, 5.04, 50.77], [-12.88, 3.05, 50.6], [-1.21, 6.84, 48.77], [-1.2, 3.17, 48.76], [-15.44, 1.05, 48.75], [-15.55, -2.69, 48.67], [-12.96, 3.12, 46.81], [-2.4, 6.88, 46.73], [-3.79, 5.12, 46.72], [-14.23, 1.06, 46.69], [-15.46, -2.75, 44.86], [-1.18, 3.05, 44.84], [-1.18, 6.92, 44.68], [-15.46, 1.12, 44.66], [-3.81, 4.92, 42.82], [-14.21, 1.26, 42.8], [-12.82, 3.01, 42.79], [-2.53, 6.99, 42.71], [-15.56, 1.18, 40.86], [-15.43, -2.79, 40.77], [-1.18, 7.06, 40.77], [-1.2, 2.99, 40.74], [-2.43, 6.92, 38.9], [-14.21, 1.11, 38.88], [-3.79, 4.98, 38.73], [-12.86, 3.05, 38.7], [-1.2, 6.86, 36.87], [-1.18, 3.19, 36.84], [-15.43, 1.08, 36.84], [-15.56, -2.69, 36.75], [-12.94, 3.13, 34.87], [-2.4, 6.85, 34.85], [-3.82, 5.1, 34.77], [-14.25, 1.07, 34.71], [-15.37, -2.76, 32.87], [-1.1, 3.03, 32.99], [-1.06, 6.92, 32.92], [-15.49, 1.09, 32.66], [-3.57, 4.8, 30.21], [-14.33, 1.16, 30.65], [-12.96, 2.99, 31.0], [-2.52, 6.89, 31.06]], "largest_force_eV_per_A": 0.028}, "notes_on_the_results": {"warnings": ["The joined cell has next to no gap in r²SCAN, so the offsets depend on how the states there are filled."]}, "run_times": ["structure search with the learned potential PET-MAD and D3 (249 atoms): 331 s on 16 vCPUs (AMD EPYC).", "r²SCAN+rVV10 potentials and edges of a bulk crystal in our DFT code, 2 runs (5 to 12 atoms): 4 to 14 s each on 16 vCPUs (AMD EPYC).", "HSE06 band edges of a bulk crystal in our DFT code, 2 runs (5 to 12 atoms): 6 to 31 s each on 16 vCPUs (AMD EPYC).", "r²SCAN+rVV10 relaxation of a slab in our DFT code, 3 runs (105 to 249 atoms): 112 to 1,877 s each on 16 vCPUs (Intel Xeon).", "r²SCAN+rVV10 single point of a slab in our DFT code (249 atoms): 889 s on 60 vCPUs (Intel Xeon).", "r²SCAN+rVV10 single point of a slab in our DFT code, 2 runs (105 to 144 atoms): 179 to 286 s each on 16 vCPUs (Intel Xeon)."]}